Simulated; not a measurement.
{"title": "Ordered monolayers of R–SO₃H (R = butyl) on bare MgO(100)", "method": "Plane-wave PAW DFT in VASP 6.6.1, at 0 K with no vibrations. rev-vdW-DF2 relaxed the structures, and r²SCAN+rVV10, optB88-vdW and BEEF-vdW are single points on those. The three vdW-DFs use VASP's recommended PAW datasets at 500 eV, and r²SCAN+rVV10 harder ones at 600 eV. The single points have real-space projectors, a dipole correction and on a metal a finer mesh of k-points than the relaxations. Smearing is Gaussian, of 0.15 eV on a metal and otherwise 0.03, and energies are extrapolated to none. At each density, rigid molecules with extended chains were packed from random starts, the learned potential PET-MAD-S with D3 relaxed and varied the best of those, and DFT relaxed the lowest few. The free molecule is the lowest of up to four conformers, with its chain extended. A second search on the potential began from the lowest arrangements of the heads and their protons that it had found with ethyl tails. Where a layer seemed to lie too high it had a further start, which was built from a like layer with another tail or on a like face, or came from a longer search on the potential.", "known_errors": "This kind of calculation missed our marks against measured monolayers, each of which was compared at its measured density, or else at the one with the lowest energy per molecule. For 33 layers the change of work function was off by 0.5 to 0.6 eV (69 to 87%, by the functional), mostly too negative, which is about as poor as guessing one value. Only 8 of those were measured from a clean face, and there rev-vdW-DF2 was off by 0.4 eV (56%). The tilts of 22 were off by 23° (109%), mostly too large. The thicknesses of 13 were off by 18%, and the densities of 18 by 19%, both mostly too small. The energies are unchecked. A second, harder search of 55 random layers found a packing over 0.1 eV lower for 3 of them, by up to 0.3 eV (16%). It moved their changes of work function, which depend strongly on the packing, by about 0.14 eV (12%) on average, and by up to 1.6 eV. Finer k-points moved 16 layers' energies by at most 0.02 eV (0.3% on average). The layer is a perfect crystal with at most three molecules in its cell, on a flat face. So small a cell can space the heads unevenly, which overstates a layer's crowding. A real layer has disordered chains, domains and pinholes, and may rebuild the face, as thiolates do on Cu, Ag and Au by binding adatoms. The search started from the stated form of the head, with acidic protons free to move, so another form may be lower. No barrier to forming the layer, or to its falling apart, was calculated. The energies leave out the entropy that a gas loses on binding, and any solvent, so they don't by themselves say which density forms. ", "face": {"name": "bare MgO(100)", "made": "The slab was cut from the bulk crystal, with 3 planes, of which the lowest is held. Its back is bare and relaxed. It keeps the lattice constants of r²SCAN+rVV10, and was relaxed again in each layer's own cell."}, "molecule": {"formula": "C₄H₁₀O₃S", "smiles": "OS(=O)(=O)CCCC", "R": "butyl"}, "equation": "R–SO₃H → RSO₃* + H*", "notation": "* marks what is on the face, and a negative energy is downhill from the clean face and the gas. The H* is on one of the face's anions. A tilt is from the face's normal, and the thickness runs from the clean face's highest atom to each molecule's highest, both other than H, and is averaged over the cell's molecules. The change of work function is that of the vacuum level over the face, against that under the slab. It leaves out band bending.", "layers": [{"molecules_per_nm²": 4.55, "area_per_molecule_Å²": 22.0, "molecules_in_the_cell": 2, "k_points": "3×3", "energy_of_the_equation_per_molecule_eV": {"rev-vdW-DF2": -2.17, "r²SCAN+rVV10": -2.47, "optB88-vdW": -2.48, "BEEF-vdW": -1.82}, "energy_per_area_in_rev-vdW-DF2_eV_per_nm²": -9.8, "change_of_work_function_eV": {"rev-vdW-DF2": 1.32, "r²SCAN+rVV10": 1.47, "optB88-vdW": 1.34, "BEEF-vdW": 1.46}, "tilt_of_each_tail_degrees": [35, 42], "thickness_Å": 7.2, "gauche_bonds_within_the_cell's_tails": 0, "each_molecule's_bonds_to_the_face_Å": ["O–Mg 2.04, O–Mg 2.06", "O–Mg 2.04, O–Mg 2.07"], "packings_relaxed_with_the_potential": 476, "DFT's_other_packings_above_it_eV_per_molecule": [0.01, 0.1]}, {"molecules_per_nm²": 3.79, "area_per_molecule_Å²": 26.4, "molecules_in_the_cell": 1, "k_points": "3×4", "energy_of_the_equation_per_molecule_eV": {"rev-vdW-DF2": -1.93, "r²SCAN+rVV10": -2.22, "optB88-vdW": -2.22, "BEEF-vdW": -1.59}, "energy_per_area_in_rev-vdW-DF2_eV_per_nm²": -7.3, "change_of_work_function_eV": {"rev-vdW-DF2": 1.87, "r²SCAN+rVV10": 2.01, "optB88-vdW": 1.89, "BEEF-vdW": 1.99}, "tilt_of_each_tail_degrees": [46], "thickness_Å": 6.6, "gauche_bonds_within_the_cell's_tails": 0, "each_molecule's_bonds_to_the_face_Å": ["O–Mg 2.06, O–Mg 2.07"], "packings_relaxed_with_the_potential": 235, "DFT's_other_packings_above_it_eV_per_molecule": [0.01, 0.04]}, {"molecules_per_nm²": 3.25, "area_per_molecule_Å²": 30.8, "molecules_in_the_cell": 2, "k_points": "2×3", "energy_of_the_equation_per_molecule_eV": {"rev-vdW-DF2": -2.3, "r²SCAN+rVV10": -2.57, "optB88-vdW": -2.57, "BEEF-vdW": -2.08}, "energy_per_area_in_rev-vdW-DF2_eV_per_nm²": -7.5, "change_of_work_function_eV": {"rev-vdW-DF2": 0.84, "r²SCAN+rVV10": 0.94, "optB88-vdW": 0.84, "BEEF-vdW": 0.94}, "tilt_of_each_tail_degrees": [45, 51], "thickness_Å": 6.4, "gauche_bonds_within_the_cell's_tails": 0, "each_molecule's_bonds_to_the_face_Å": ["O–Mg 2.09, O–Mg 2.16", "O–Mg 2.07, O–Mg 2.24, O–Mg 2.29"], "packings_relaxed_with_the_potential": 434, "DFT's_other_packings_above_it_eV_per_molecule": [0.03, 0.03, 0.05]}], "between_the_densities": {"molecules_per_nm²_with_the_lowest_energy_per_molecule": {"rev-vdW-DF2": 3.25, "r²SCAN+rVV10": 3.25, "optB88-vdW": 3.25, "BEEF-vdW": 3.25}, "one_density_is_within_0.05_eV_of_the_lowest_in_every_method": true, "energy_of_each_added_molecule_eV": {"from 3.25 to 3.79 per nm²": {"rev-vdW-DF2": 0.3, "r²SCAN+rVV10": -0.2, "optB88-vdW": -0.1, "BEEF-vdW": 1.4}, "from 3.79 to 4.55 per nm²": {"rev-vdW-DF2": -3.3, "r²SCAN+rVV10": -3.7, "optB88-vdW": -3.8, "BEEF-vdW": -3.0}}, "note": "An added molecule's energy is a small difference between two layers, which magnifies their errors several times."}, "structure_of_one_layer": {"molecules_per_nm²": 4.55, "cell_Å": [[-5.933, 2.966, 0.0], [-2.966, -5.933, 0.0], [0.0, 0.0, 30.0]], "atoms_Å": ["Mg -5.95 -0.01 1.04 held", "O -4.47 -1.49 1.00 held", "Mg -4.47 -1.48 3.09", "O -5.94 -0.03 3.14", "Mg -6.02 0.06 5.49", "O -4.48 -1.52 5.51", "Mg -0.02 -0.01 1.04 held", "O -4.47 1.48 1.00 held", "Mg -4.48 1.45 3.16", "O -0.03 0.01 3.12", "Mg 0.03 -0.07 5.22", "O -4.48 1.44 5.20", "Mg -2.98 -0.01 1.04 held", "O -1.50 -1.49 1.00 held", "Mg -1.49 -1.49 3.16", "O -2.99 -0.01 3.18", "Mg -2.98 -0.01 5.40", "O -1.49 -1.43 5.21", "Mg -5.95 -2.97 1.04 held", "O -4.47 -4.46 1.00 held", "Mg -4.47 -4.45 3.11", "O -5.91 -2.98 3.18", "Mg -6.11 -2.96 5.33", "O -4.39 -4.46 5.35", "Mg -2.98 -2.97 1.04 held", "O -7.43 -1.49 1.00 held", "Mg -7.42 -1.48 3.14", "O -3.02 -2.95 3.18", "Mg -2.82 -2.97 5.34", "O -7.45 -1.52 5.16", "O -2.85 -2.96 7.38", "S -1.68 -3.26 8.27", "O -0.42 -3.28 7.49", "O -1.91 -4.44 9.08", "C -1.55 -1.87 9.40", "C -0.67 -2.19 10.60", "C -0.36 -0.93 11.41", "C 0.57 -1.19 12.60", "H -2.59 -1.63 9.68", "H -1.14 -1.04 8.80", "H -1.17 -2.95 11.24", "H 0.28 -2.64 10.25", "H -1.30 -0.49 11.78", "H 0.10 -0.19 10.74", "H 0.13 -1.91 13.31", "H 0.78 -0.26 13.15", "H 1.54 -1.60 12.26", "O -7.65 -4.23 8.49", "S -6.26 -4.40 8.14", "O -5.71 -3.28 7.31", "O -5.94 -5.70 7.45", "C -5.26 -4.41 9.61", "C -5.25 -3.07 10.35", "C -4.39 -3.17 11.61", "C -4.28 -1.85 12.36", "H -4.24 -4.69 9.29", "H -5.68 -5.22 10.23", "H -4.85 -2.29 9.68", "H -6.28 -2.76 10.60", "H -3.38 -3.54 11.34", "H -4.82 -3.94 12.29", "H -3.85 -1.06 11.71", "H -3.64 -1.93 13.25", "H -5.27 -1.49 12.68", "H -4.47 -1.59 6.50", "H -4.51 -4.26 6.31"]}, "run_times": ["rev-vdW-DF2 relaxation of a molecule in VASP, with the learned potential PET-MAD-S choosing the steps, 3 runs (18 atoms): 219 to 421 s each on 32 vCPUs (AMD EPYC, Intel Xeon).", "single points of a molecule in VASP, in rev-vdW-DF2, optB88-vdW, BEEF-vdW (18 atoms): 311 s on 32 vCPUs (AMD EPYC).", "single points of a molecule in VASP, in r²SCAN+rVV10 (18 atoms): 372 s on 32 vCPUs (AMD EPYC).", "search over packings with the learned potential PET-MAD-S and D3, 12 runs (54 to 78 atoms): 278 to 663 s each on 32 vCPUs (AMD EPYC, Intel Xeon).", "rev-vdW-DF2 relaxation in VASP, with the learned potential PET-MAD-S choosing the steps, 7 runs (66 to 78 atoms): 208 to 495 s each on 32 vCPUs (AMD EPYC).", "rev-vdW-DF2 relaxation in VASP, with the learned potential PET-MAD-S choosing the steps, 10 runs (18 to 42 atoms): 142 to 903 s each on 16 vCPUs (AMD EPYC, Intel Xeon).", "single points in VASP, in rev-vdW-DF2, optB88-vdW, BEEF-vdW, 2 runs (66 to 78 atoms): 224 to 249 s each on 32 vCPUs (AMD EPYC, Intel Xeon).", "single points in VASP, in r²SCAN+rVV10, 6 runs (18 to 78 atoms): 148 to 324 s each on 32 vCPUs (AMD EPYC, Intel Xeon).", "single points in VASP, in rev-vdW-DF2, with spin, 2 runs (66 to 78 atoms): 223 to 225 s each on 32 vCPUs (AMD EPYC, Intel Xeon).", "single points in VASP, in rev-vdW-DF2, optB88-vdW, BEEF-vdW, 4 runs (18 to 42 atoms): 389 to 616 s each on 16 vCPUs (AMD EPYC, Intel Xeon).", "search over packings with the learned potential PET-MAD-S and D3, 6 runs (30 to 36 atoms): 103 to 175 s each on 16 vCPUs (AMD EPYC, Intel Xeon).", "single points in VASP, in rev-vdW-DF2, with spin (36 atoms): 195 s on 16 vCPUs (AMD EPYC)."]}